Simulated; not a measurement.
{"material": "amorphous Sr₃₉Al₃₃Sc₁₉Si₉ oxide", "family": "silicate, aluminate and oxynitride glasses", "design": {"Al": 33, "Mg": 0, "Sr": 39, "La": 0, "Y": 0, "Sc": 19, "Ta": 0, "Ti": 0, "nitrogen": 0}, "nominal_atomic_percent": {"Sr": 16.6, "Al": 14.04, "Sc": 8.09, "Si": 3.83, "O": 57.45}, "method": "One small cell of this glass, which a learned potential quenched from the melt. r²SCAN in the DFT code relaxed the atoms without spin, in a cell whose volume the potential had set, and HSE06 was run on the result. A gap lies between a cell's highest filled and lowest empty levels at Γ, so tail and defect states count. The formation energy is from the elements' crystals and O₂ and N₂ molecules, with no correction. The quench is many orders of magnitude faster than any real melt's, and the glass has no hydrogen or pores, so a deposited film may be denser or lighter. This composition may crystallise or unmix when it is really melted.", "check_against_measurements": "None of these values has been checked against measurements.", "atoms_in_the_cell": {"Al": 11, "O": 46, "Sc": 7, "Si": 3, "Sr": 13}, "shows_crystalline_order": false, "formation_energy_ev_per_atom": -3.267, "r2scan_gap_ev": 3.909, "hse06_gap_ev": 4.881, "relaxation": {"converged": true, "steps": 7, "energy_change_ev": -0.105, "largest_force_left_ev_per_angstrom": 0.032}, "structure_from_the_learned_potential": {"cubic_cell_side_angstrom": 10.541, "positions_angstrom": {"Al": [[5.245, 10.168, 8.977], [0.677, 4.769, 1.518], [2.084, 0.177, 1.327], [4.212, 8.288, 0.98], [2.426, 6.54, 9.698], [5.061, 6.758, 3.805], [5.468, 9.969, 4.464], [7.854, 3.55, 2.82], [8.037, 0.209, 9.372], [2.072, 9.824, 8.894], [2.061, 5.957, 4.337]], "O": [[7.776, 7.266, 0.532], [9.275, 1.478, 9.242], [8.377, 2.154, 1.874], [9.128, 4.187, 3.836], [3.618, 0.159, 8.552], [0.773, 7.034, 4.887], [6.366, 5.785, 4.672], [8.301, 10.204, 0.49], [4.061, 6.856, 10.408], [2.636, 3.253, 7.831], [3.817, 10.31, 5.058], [5.781, 8.274, 4.888], [2.255, 5.917, 7.995], [7.09, 4.089, 6.661], [4.83, 3.735, 0.097], [5.712, 9.014, 7.752], [6.761, 0.215, 5.449], [2.785, 9.096, 1.612], [0.35, 3.155, 0.888], [1.607, 9.726, 7.18], [8.428, 9.435, 8.247], [8.995, 2.142, 5.676], [3.198, 1.482, 1.685], [7.292, 4.902, 1.704], [2.617, 4.794, 5.594], [7.882, 6.734, 6.661], [1.406, 4.784, 3.152], [6.411, 0.935, 9.202], [9.794, 5.868, 1.386], [4.414, 5.181, 2.949], [8.644, 8.576, 2.714], [6.092, 10.269, 2.839], [5.402, 5.942, 7.254], [5.357, 7.515, 2.137], [5.317, 9.331, 0.04], [6.446, 2.799, 3.6], [0.458, 0.117, 2.119], [8.205, 5.168, 9.723], [4.764, 2.247, 6.092], [1.689, 8.149, 9.431], [1.502, 1.828, 5.366], [0.359, 4.373, 6.798], [1.413, 0.328, 10.18], [1.76, 5.391, 0.267], [3.372, 7.165, 4.309], [9.257, 9.188, 5.605]], "Sc": [[7.042, 8.879, 1.652], [3.128, 1.122, 6.458], [9.875, 1.458, 0.755], [5.103, 5.335, 1.196], [6.746, 2.308, 5.476], [10.51, 3.285, 5.003], [7.4, 9.005, 6.403]], "Si": [[8.315, 5.728, 0.682], [6.672, 5.649, 6.259], [1.982, 4.545, 7.082]], "Sr": [[6.673, 7.205, 8.964], [8.968, 6.69, 4.096], [3.891, 7.876, 6.609], [0.004, 7.587, 7.112], [5.117, 3.589, 8.174], [8.686, 0.227, 3.668], [5.827, 1.553, 1.219], [2.487, 2.869, 10.296], [10.188, 8.524, 0.796], [1.777, 9.236, 4.111], [3.575, 3.072, 3.804], [9.017, 3.65, 8.159], [10.114, 0.476, 6.994]]}}, "structure_relaxed_by_dft": {"cubic_cell_side_angstrom": 10.541, "positions_angstrom": {"Al": [[5.263, 10.16, 8.965], [0.66, 4.797, 1.533], [2.101, 0.194, 1.328], [4.201, 8.295, 0.966], [2.414, 6.551, 9.696], [5.062, 6.774, 3.799], [5.468, 9.976, 4.443], [7.888, 3.502, 2.816], [8.06, 0.169, 9.388], [2.101, 9.851, 8.891], [2.037, 5.972, 4.355]], "O": [[7.642, 7.18, 0.591], [9.279, 1.457, 9.259], [8.382, 2.1, 1.864], [9.187, 4.128, 3.805], [3.647, 0.17, 8.524], [0.749, 7.057, 4.881], [6.362, 5.79, 4.663], [8.328, 10.139, 0.491], [4.042, 6.847, 10.417], [2.593, 3.243, 7.839], [3.816, 10.305, 5.045], [5.788, 8.284, 4.881], [2.242, 5.903, 7.999], [7.064, 4.094, 6.65], [4.823, 3.781, 0.069], [5.734, 9.002, 7.744], [6.759, 0.225, 5.443], [2.767, 9.097, 1.617], [0.365, 3.158, 0.937], [1.619, 9.786, 7.176], [8.443, 9.406, 8.236], [8.983, 2.153, 5.752], [3.223, 1.485, 1.689], [7.314, 4.822, 1.695], [2.571, 4.786, 5.603], [7.891, 6.737, 6.622], [1.441, 4.839, 3.127], [6.445, 0.906, 9.198], [9.764, 5.89, 1.437], [4.464, 5.186, 2.904], [8.639, 8.553, 2.716], [6.126, 10.28, 2.834], [5.424, 5.98, 7.25], [5.334, 7.544, 2.145], [5.3, 9.353, 0.04], [6.482, 2.776, 3.633], [0.472, 0.13, 2.124], [8.287, 5.174, 9.731], [4.735, 2.259, 6.08], [1.727, 8.17, 9.405], [1.484, 1.815, 5.37], [0.322, 4.357, 6.819], [1.432, 0.338, 10.185], [1.684, 5.426, 0.239], [3.371, 7.154, 4.327], [9.244, 9.212, 5.61]], "Sc": [[7.035, 8.869, 1.657], [3.105, 1.095, 6.434], [9.898, 1.475, 0.756], [5.165, 5.376, 1.168], [6.722, 2.307, 5.504], [10.491, 3.239, 5.049], [7.395, 9.013, 6.37]], "Si": [[8.309, 5.703, 0.705], [6.672, 5.658, 6.242], [1.946, 4.536, 7.092]], "Sr": [[6.771, 7.225, 8.942], [8.939, 6.63, 4.054], [3.912, 7.874, 6.631], [10.503, 7.607, 7.084], [5.036, 3.662, 8.13], [8.671, 0.208, 3.669], [5.799, 1.546, 1.199], [2.496, 2.911, 10.334], [10.217, 8.534, 0.858], [1.804, 9.25, 4.092], [3.584, 3.108, 3.788], [8.978, 3.61, 8.169], [10.113, 0.472, 7.017]]}}, "run_times": ["a learned potential's quench at 7 K/ps in LAMMPS, 4 melts to a run, 4 runs (397 to 400 atoms): 3,093 to 3,905 s each on 4 vCPUs (AMD EPYC).", "a learned potential's quench of 6 small cells in LAMMPS (80 atoms): 188 s on 4 vCPUs (AMD EPYC).", "r²SCAN relaxation, 6 runs (80 to 82 atoms): 29 to 87 s each on 16 vCPUs (AMD EPYC, Intel Xeon).", "r²SCAN single point, 6 runs (80 to 82 atoms): 7 to 13 s each on 16 vCPUs (Intel Xeon).", "HSE06 single point, 6 runs (80 to 82 atoms): 30 to 61 s each on 16 vCPUs (Intel Xeon)."]}